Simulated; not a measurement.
{"formula": "Zr3Ti2Sn3", "space_group": "P6_3/mcm", "property": "Bader charges", "method": {"name": "r²SCAN, with Bader's analysis of the density", "program": "our DFT code", "known_error": "In our tests on over 100 crystals, our DFT code's and VASP's mean charges of an element differed by 0.01 e in the median, and by about 0.3 e at most, in perchlorates, where our DFT code's match a calculation with all the electrons."}, "notes": ["A Bader charge is not an oxidation state: in a salt it's usually smaller, and in an alloy it also counts how the atoms share the space.", "Our own script averages the atoms' charges, and gives any maximum of the density on a bond between two like atoms of a non-metal or metalloid to those atoms.", "Electrons between the atoms, as in an electride, count as an atom's unless the density has a maximum there.", "The values leave out spin–orbit coupling."], "structure": {"cell": {"a": 8.323, "c": 5.591}, "sites": [["Zr", "6g", 0.2425, 0, 0.25], ["Ti", "4d", "1/3", "2/3", 0], ["Sn", "6g", 0.5999, 0, 0.25]], "relaxed_in": "r²SCAN", "starting_structure": "a guess, made by putting other elements into another crystal's structure, and relaxing or resizing it with learned potentials"}, "values": {"mean_charges_e": {"Zr": 1.05, "Ti": 0.99, "Sn": -1.7}, "mean_basin_volumes_Å3": {"Zr": 18.8, "Ti": 12.7, "Sn": 28.6}}, "ground_state": {"method": "r²SCAN", "program": "our DFT code", "energy_above_hull_meV_per_atom": 0, "magnetic_order": "none"}, "run_times": {"this_property": ["Our DFT code, r²SCAN single point with Bader charges (16 atoms, 324 k-points): 36 s on 4 vCPUs (AMD EPYC)."]}}